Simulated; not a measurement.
{"material": "Fm-3m Pd(111) on Ibam Ba₂ZnSb₂(010)", "family": "metals on semiconductors and insulators", "design": {"substrate": "Ba2ZnSb2", "film": "Pd", "fit": 1}, "method": "One abrupt interface between two stoichiometric slabs in vacuum, at 0 K, with the film strained to the substrate. Indices are on the axes of each space group's standard setting. Each crystal was relaxed beforehand in r²SCAN+rVV10 in VASP. The learned potential PET-MAD ranked its faces and endings, and with D3 chose the arrangement, and but for magnetic metals and some other magnets set the film's thinning and inner displacements and each slab's far face, which DFT holds as they are. r²SCAN+rVV10 in our DFT code (PAW, 480 eV, dipole correction) relaxed up to 6 Å on each side of the interface, and the same atoms of each slab alone, for up to three pairs of endings. The values are those of the pair with the highest work of separation less the cost of its two cuts, which is the potential's less what the bare slabs gain in DFT. Band edges are those of the unstrained bulk crystals in HSE06, plus any spin–orbit shift from r²SCAN in VASP, lined up by the atoms' potentials in each slab's middle, and followed to the interface along any field there.", "check_against_measurements": {"summary": "The barriers were compared with published measurements on 249 pairs, whatever face was measured and with a pair's two barriers related by its measured gap, and were 0.45 eV off for electrons and 0.53 for holes (root mean square), with the largest misses on wide gaps. Their differences between two substrates under one metal beat predicting none, though for electrons only narrowly without the gaps of over 5 eV, but those between two metals on one substrate didn't: they were 0.44 eV off against 0.38, though 70% of those measured at 0.2 eV or more had the right sign. The works were compared with those of 62 pairs, mostly from liquid drops on ceramics or glass and then raised by 28% (the median by which the solid metals' calculated surface energies exceed their liquids' measured surface tensions), and were 0.76 J/m² too high on average, most of all on nitrides, SiC and diamond, and their differences were worse than predicting none (1.04 against 0.54 J/m²). The dipole is unchecked. Where two metals' barriers were calculated to differ by 0.65 eV or more, the measured difference was typically a third of that, so a ranking of metals is the calculation's, and may not hold in real contacts. The 25 electron barriers that were calculated at 0.6 eV or less, with 1.5 eV or more for holes, were 0.5 eV too low on average. About a fifth of the library was added after this comparison: most of its magnets, ordered alloys and semimetals, every crystal of over 24 atoms, and those with Pr, Nd or a noble gas. Eleven electron barriers with those metals, seven of them Cr's, were then 0.77 eV off, or 0.43 without Cr on BN, which was 2.2 eV too low. Three more were stopped unfinished.", "properties": {"electron barrier": {"bar": "missed, with an error in a change of substrate of 0.63 eV, against a bar of 0.40 and 1.31 for predicting no change", "least_change_taken_as_resolved": "0.65 eV"}, "hole barrier": {"bar": "missed, with an error in a change of substrate of 0.80 eV, against a bar of 0.40 and 1.71 for predicting no change", "least_change_taken_as_resolved": "0.8 eV"}}, "failed": {"a barrier's change between two metals on one substrate": "an error of 0.44 eV, against a bar of 0.40 and 0.38 for predicting no change", "work of separation": "an error in a change of 1.04 J/m², against a bar of 0.45 and 0.54 for predicting no change"}}, "known_limit": "Against measurements of liquid metals on crystals with a gap, this method's works of separation did worse than predicting no change. They are those of ideal, clean faces, and can be many times the measured ones, above all on diamond, SiC and nitrides. Our DFT code often warns that a k-mesh, which is shifted off Γ, lacks the crystal's symmetry. For 107 bulk crystals with that warning, the HSE06 gaps were within 0.1 eV of VASP's. Its effect on the slabs is untested.", "warnings": ["Nothing tests how far the two crystals would react in time, or whether this interface could be grown. Other faces, endings or oxygen contents can give very different values."], "substrate": {"formula": "Ba2ZnSb2", "space_group": "Ibam", "lattice_lengths_A": [7.205, 14.174, 6.968], "face": "(010)", "cells_in_the_ending": 1, "outer_planes_before_relaxing": "Ba₂, Sb₂ at 0.4 Å, Zn₂ at 1.9 Å", "on_the_relaxed_bare_face": "each element's outermost atom lies at a depth of 0.0 Å for Ba, 0.3 Å for Sb and 1.9 Å for Zn", "hse06_gap_eV": 0.62, "r2scan_rvv10_gap_without_spin_orbit_coupling_eV": 0.56, "spin_orbit_coupling_included": true, "bare_ionisation_energy_eV": 2.98, "bare_electron_affinity_eV": 2.36}, "film": {"formula": "Pd", "space_group": "Fm-3m", "lattice_lengths_A": [3.897, 3.897, 3.897], "face": "(111)", "cells_in_the_ending": 1, "outer_planes_before_relaxing": "Pd, Pd at 2.3 Å", "note": "The lattice lengths are the unstrained crystal's, and the bare levels the strained film's.", "bare_work_function_eV": 5.31}, "fit": "15 cells of Pd(111) on 2 of Ba₂ZnSb₂(010), with [13-4] along [101], in 100.4 Å² and 170 atoms; the film is strained by +1.1% and +0.6% in the plane and −0.6% along its normal", "values": {"electron_barrier_eV": 0.33, "hole_barrier_eV": 0.29, "work_of_separation_J_per_m2": 2.05, "shortest_distance_across_A": 2.63, "interface_dipole_eV": 2.62}, "standard_errors": {}, "definitions": {"electron_barrier_eV": "The substrate's conduction edge less the Fermi level.", "hole_barrier_eV": "The Fermi level less the substrate's valence edge.", "work_of_separation_J_per_m2": "The energy to part the interface into two relaxed slabs, with the film still strained.", "shortest_distance_across_A": "The shortest distance between an atom of the substrate and one of the film.", "interface_dipole_eV": "How far joining raises the film's levels against the substrate's, from where a common vacuum level puts them."}, "search": ["the learned potential PET-MAD, with D3's dispersion, relaxed 32 placings, and has a work of separation of 2.16 J/m² for this one", "Ba₂ZnSb₂ ends, before relaxing and in one cell of its face, in Ba₂, Sb₂ at 0.4 Å, Zn₂ at 1.9 Å"], "other_endings": [], "bonding": "shortest distance across 2.63 Å (Pd–Sb, the film's atom first); contacts within 1.17 times their covalent radii and 0.7 Å of both atoms' shortest: Pd–Sb 12.0 per nm² at 2.63–3.08 Å, Pd–Ba 10.0 per nm² at 2.68–3.39 Å", "structure": {"cell_A": [[6.968, 7.205, 0.0], [-6.968, 7.205, 0.0], [0.0, 0.0, 51.84]], "symbols": "Ba Ba Sb Sb Zn Zn Sb Sb Ba Ba Ba Ba Sb Sb Zn Zn Sb Sb Ba Ba Ba Ba Sb Sb Zn Zn Sb Sb Ba Ba Ba Ba Sb Sb Zn Zn Sb Sb Ba Ba Ba Ba Sb Sb Zn Zn Sb Sb Ba Ba Ba Ba Sb Sb Zn Zn Sb Sb Ba Ba Ba Ba Sb Sb Zn Zn Sb Sb Ba Ba Ba Ba Sb Sb Zn Zn Sb Sb Ba Ba Pd Pd Pd Pd Pd Pd Pd Pd Pd Pd Pd Pd Pd Pd Pd Pd Pd Pd Pd Pd Pd Pd Pd Pd Pd Pd Pd Pd Pd Pd Pd Pd Pd Pd Pd Pd Pd Pd Pd Pd Pd Pd Pd Pd Pd Pd Pd Pd Pd Pd Pd Pd Pd Pd Pd Pd Pd Pd Pd Pd Pd Pd Pd Pd Pd Pd Pd Pd Pd Pd Pd Pd Pd Pd Pd Pd Pd Pd Pd Pd Pd Pd Pd Pd Pd Pd Pd Pd Pd Pd", "substrate_atoms": 80, "positions_from_the_learned_potential_A": [[0.0, 5.69, 6.74], [-3.48, 8.74, 6.74], [3.49, 5.1, 7.08], [0.0, 2.13, 7.08], [1.75, 3.61, 8.65], [-1.74, 10.82, 8.65], [-3.48, 9.33, 10.17], [0.01, 5.09, 10.17], [0.01, 8.66, 10.58], [3.49, 5.76, 10.58], [-3.48, 9.34, 13.75], [0.0, 5.07, 13.75], [0.0, 1.48, 14.13], [3.48, 5.73, 14.13], [-1.74, 7.2, 15.69], [-5.23, 7.2, 15.69], [0.0, 5.73, 17.26], [-3.48, 8.68, 17.26], [3.48, 5.07, 17.63], [-0.0, 9.34, 17.63], [0.0, 5.74, 20.84], [-3.48, 8.67, 20.84], [3.48, 5.08, 21.21], [0.0, 2.12, 21.21], [1.74, 3.6, 22.78], [-1.74, 10.81, 22.78], [-3.48, 9.33, 24.34], [-0.0, 5.08, 24.34], [-0.0, 8.67, 24.72], [3.48, 5.74, 24.72], [-3.5, 9.3, 27.86], [-0.01, 5.1, 27.88], [-0.0, 1.45, 28.26], [3.49, 5.73, 28.27], [-1.8, 7.25, 29.94], [-5.24, 7.18, 29.92], [0.07, 13.04, 31.71], [-3.57, 8.52, 31.71], [3.48, 4.79, 31.56], [0.01, 9.58, 31.56], [0.0, 12.89, 6.74], [3.49, 8.74, 6.74], [-3.48, 5.1, 7.08], [0.0, 9.34, 7.08], [1.75, 10.82, 8.65], [-1.74, 3.61, 8.65], [3.49, 9.33, 10.17], [0.01, 12.29, 10.17], [0.01, 1.45, 10.58], [-3.48, 5.76, 10.58], [3.48, 9.34, 13.75], [0.0, 12.27, 13.75], [0.0, 8.68, 14.13], [-3.48, 5.73, 14.13], [5.23, 7.2, 15.69], [1.74, 7.2, 15.69], [-0.0, 12.93, 17.26], [3.48, 8.68, 17.26], [-3.48, 5.07, 17.63], [-0.0, 2.14, 17.63], [0.0, 12.95, 20.84], [3.48, 8.67, 20.84], [-3.48, 5.08, 21.21], [-0.0, 9.33, 21.21], [1.74, 10.81, 22.78], [-1.74, 3.6, 22.78], [3.48, 9.33, 24.34], [-0.0, 12.29, 24.34], [-0.0, 1.46, 24.72], [-3.48, 5.74, 24.72], [3.49, 9.29, 27.89], [0.01, 12.28, 27.86], [-0.01, 8.65, 28.27], [-3.48, 5.74, 28.27], [5.29, 7.13, 29.93], [1.75, 7.19, 29.91], [0.01, 5.99, 31.69], [3.5, 8.39, 31.68], [-3.42, 4.8, 31.56], [-0.06, 2.4, 31.56], [1.73, 3.92, 45.1], [-3.84, 10.33, 42.87], [-2.45, 9.53, 40.66], [1.73, 3.93, 38.46], [-3.84, 10.3, 36.27], [3.12, 4.74, 34.2], [-3.84, 8.73, 45.1], [-2.45, 7.92, 42.87], [-1.06, 7.13, 40.66], [-3.84, 8.72, 38.45], [-2.43, 7.92, 36.17], [-2.41, 9.55, 33.89], [-2.45, 6.32, 45.1], [-1.06, 5.52, 42.87], [0.34, 4.73, 40.66], [-2.45, 6.34, 38.45], [-1.03, 5.54, 36.26], [-1.05, 7.14, 33.87], [-1.05, 3.92, 45.1], [0.34, 3.12, 42.87], [1.73, 2.33, 40.66], [-1.04, 3.93, 38.46], [0.38, 3.15, 36.21], [0.35, 4.7, 33.94], [0.34, 1.52, 45.1], [-5.24, 7.92, 42.87], [-3.84, 7.13, 40.66], [0.34, 1.53, 38.45], [-5.25, 7.93, 36.19], [1.79, 2.33, 33.91], [-5.24, 6.32, 45.1], [-3.84, 5.52, 42.87], [-2.45, 4.73, 40.66], [-5.24, 6.34, 38.44], [-3.87, 5.58, 36.22], [-3.83, 7.11, 33.9], [3.13, 11.13, 45.1], [-2.45, 3.12, 42.87], [-1.06, 2.33, 40.66], [3.12, 11.15, 38.47], [-2.47, 3.13, 36.3], [-2.41, 4.74, 34.13], [4.52, 8.73, 45.1], [5.91, 7.92, 42.87], [-6.63, 7.13, 40.66], [4.51, 8.72, 38.45], [5.91, 7.92, 36.23], [-1.1, 2.34, 34.12], [5.91, 6.32, 45.1], [0.34, 12.73, 42.87], [1.73, 11.93, 40.66], [5.92, 6.34, 38.46], [0.33, 12.75, 36.21], [-6.64, 7.19, 33.91], [0.34, 11.13, 45.1], [1.73, 10.33, 42.87], [3.12, 9.53, 40.66], [0.33, 11.14, 38.45], [1.77, 10.39, 36.26], [1.67, 11.97, 33.91], [1.73, 8.73, 45.1], [3.13, 7.92, 42.87], [4.52, 7.13, 40.66], [1.74, 8.74, 38.44], [3.1, 7.93, 36.14], [3.1, 9.62, 33.93], [3.13, 6.32, 45.1], [4.52, 5.52, 42.87], [-1.06, 11.93, 40.66], [3.12, 6.35, 38.45], [4.54, 5.58, 36.24], [4.51, 7.16, 33.85], [-2.45, 11.13, 45.1], [-1.06, 10.33, 42.87], [0.34, 9.53, 40.66], [-2.46, 11.14, 38.47], [-1.11, 10.38, 36.23], [-1.09, 11.96, 33.89], [-1.05, 8.73, 45.1], [0.34, 7.92, 42.87], [1.73, 7.13, 40.66], [-1.07, 8.74, 38.44], [0.34, 7.91, 36.24], [0.35, 9.55, 34.19], [0.34, 6.32, 45.1], [1.73, 5.52, 42.87], [3.12, 4.73, 40.66], [0.34, 6.34, 38.47], [1.71, 5.57, 36.25], [1.73, 7.15, 33.72]], "relaxed_positions_A": [[0.0, 5.69, 6.74], [-3.48, 8.74, 6.74], [3.49, 5.1, 7.08], [0.0, 2.13, 7.08], [1.75, 3.61, 8.65], [-1.74, 10.82, 8.65], [-3.48, 9.33, 10.17], [0.01, 5.09, 10.17], [0.01, 8.66, 10.58], [3.49, 5.76, 10.58], [-3.48, 9.34, 13.75], [0.0, 5.07, 13.75], [0.0, 1.48, 14.13], [3.48, 5.73, 14.13], [-1.74, 7.2, 15.69], [-5.23, 7.2, 15.69], [0.0, 5.73, 17.26], [-3.48, 8.68, 17.26], [3.48, 5.07, 17.63], [0.0, 9.34, 17.63], [0.0, 5.74, 20.84], [-3.48, 8.67, 20.84], [3.48, 5.08, 21.21], [0.0, 2.12, 21.21], [1.74, 3.6, 22.78], [-1.74, 10.81, 22.78], [-3.48, 9.33, 24.34], [0.0, 5.08, 24.34], [0.0, 8.67, 24.72], [3.48, 5.74, 24.72], [-3.49, 9.31, 27.9], [-0.01, 5.12, 27.93], [0.01, 1.46, 28.22], [3.5, 5.74, 28.25], [-1.79, 7.23, 29.93], [-5.23, 7.19, 29.9], [0.05, 13.05, 31.68], [-3.55, 8.54, 31.68], [3.47, 4.87, 31.58], [0.01, 9.53, 31.58], [0.0, 12.89, 6.74], [3.49, 8.74, 6.74], [-3.48, 5.1, 7.08], [0.0, 9.34, 7.08], [1.75, 10.82, 8.65], [-1.74, 3.61, 8.65], [3.49, 9.33, 10.17], [0.01, 12.29, 10.17], [0.01, 1.45, 10.58], [-3.48, 5.76, 10.58], [3.48, 9.34, 13.75], [0.0, 12.27, 13.75], [0.0, 8.68, 14.13], [-3.48, 5.73, 14.13], [5.23, 7.2, 15.69], [1.74, 7.2, 15.69], [0.0, 12.93, 17.26], [3.48, 8.68, 17.26], [-3.48, 5.07, 17.63], [0.0, 2.14, 17.63], [0.0, 12.95, 20.84], [3.48, 8.67, 20.84], [-3.48, 5.08, 21.21], [0.0, 9.33, 21.21], [1.74, 10.81, 22.78], [-1.74, 3.6, 22.78], [3.48, 9.33, 24.34], [0.0, 12.29, 24.34], [0.0, 1.46, 24.72], [-3.48, 5.74, 24.72], [3.5, 9.28, 27.93], [0.01, 12.29, 27.89], [-0.01, 8.66, 28.25], [-3.49, 5.74, 28.23], [5.28, 7.16, 29.92], [1.75, 7.2, 29.93], [-0.01, 5.94, 31.63], [3.51, 8.46, 31.62], [-3.46, 4.86, 31.56], [-0.03, 2.36, 31.55], [1.73, 3.92, 45.14], [-3.84, 10.32, 42.91], [-2.45, 9.53, 40.7], [1.73, 3.93, 38.49], [-3.83, 10.29, 36.31], [3.11, 4.74, 34.24], [-3.84, 8.72, 45.14], [-2.45, 7.92, 42.91], [-1.06, 7.13, 40.7], [-3.84, 8.71, 38.47], [-2.41, 7.92, 36.18], [-2.42, 9.57, 33.92], [-2.45, 6.32, 45.14], [-1.06, 5.52, 42.91], [0.34, 4.73, 40.7], [-2.45, 6.34, 38.47], [-1.03, 5.54, 36.28], [-1.05, 7.13, 33.85], [-1.06, 3.92, 45.14], [0.34, 3.12, 42.91], [1.73, 2.32, 40.7], [-1.04, 3.92, 38.49], [0.37, 3.15, 36.24], [0.36, 4.71, 33.96], [0.34, 1.52, 45.14], [-5.24, 7.92, 42.91], [-3.85, 7.13, 40.7], [0.34, 1.53, 38.47], [-5.26, 7.93, 36.21], [1.78, 2.33, 33.96], [-5.24, 6.32, 45.14], [-3.84, 5.52, 42.91], [-2.45, 4.73, 40.7], [-5.24, 6.34, 38.47], [-3.87, 5.58, 36.24], [-3.83, 7.12, 33.91], [3.13, 11.13, 45.14], [-2.45, 3.12, 42.91], [-1.06, 2.32, 40.7], [3.13, 11.16, 38.5], [-2.48, 3.13, 36.33], [-2.4, 4.73, 34.15], [4.52, 8.72, 45.14], [5.91, 7.92, 42.91], [-6.63, 7.13, 40.7], [4.51, 8.73, 38.48], [5.91, 7.92, 36.25], [-1.1, 2.34, 34.14], [5.91, 6.32, 45.14], [0.34, 12.73, 42.91], [1.73, 11.93, 40.7], [5.91, 6.34, 38.48], [0.32, 12.74, 36.25], [-6.63, 7.17, 33.93], [0.34, 11.13, 45.14], [1.73, 10.32, 42.91], [3.12, 9.53, 40.7], [0.33, 11.13, 38.49], [1.77, 10.39, 36.3], [1.67, 11.96, 33.97], [1.73, 8.72, 45.14], [3.12, 7.92, 42.91], [4.52, 7.13, 40.7], [1.74, 8.74, 38.48], [3.1, 7.93, 36.18], [3.09, 9.61, 33.95], [3.13, 6.32, 45.14], [4.52, 5.52, 42.91], [-1.06, 11.93, 40.7], [3.12, 6.35, 38.48], [4.55, 5.58, 36.27], [4.49, 7.18, 33.84], [-2.45, 11.13, 45.14], [-1.06, 10.32, 42.91], [0.34, 9.53, 40.7], [-2.46, 11.15, 38.49], [-1.11, 10.38, 36.27], [-1.08, 11.96, 33.92], [-1.06, 8.72, 45.14], [0.34, 7.92, 42.91], [1.73, 7.13, 40.7], [-1.07, 8.74, 38.47], [0.34, 7.9, 36.27], [0.35, 9.54, 34.24], [0.34, 6.32, 45.14], [1.73, 5.52, 42.91], [3.12, 4.73, 40.7], [0.33, 6.34, 38.49], [1.7, 5.57, 36.29], [1.73, 7.15, 33.76]], "largest_force_eV_per_A": 0.013}, "run_times": ["structure search with the learned potential PET-MAD and D3 (170 atoms): 154 s on 16 vCPUs (Intel Xeon).", "r²SCAN+rVV10 potentials and edges of a bulk crystal in our DFT code (10 atoms): 10 s on 16 vCPUs (AMD EPYC).", "HSE06 band edges of a bulk crystal in our DFT code (10 atoms): 20 s on 16 vCPUs (AMD EPYC).", "r²SCAN+rVV10 relaxation of a slab in our DFT code, 3 runs (80 to 170 atoms): 84 to 881 s each on 16 vCPUs (AMD EPYC).", "r²SCAN+rVV10 single point of a slab in our DFT code (170 atoms): 495 s on 60 vCPUs (AMD EPYC).", "r²SCAN+rVV10 single point of a slab in our DFT code, 2 runs (80 to 90 atoms): 129 to 202 s each on 16 vCPUs (AMD EPYC)."]}